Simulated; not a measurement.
{"property": "ideal tensile strength", "host": "P", "host_structure": "black-phosphorus-type", "load": "tension along [1 0 0]", "series": ["Ideal strengths of black-phosphorus-type P", "The ideal strength of black-phosphorus-type crystals in tension along [1 0 0]"], "definition": "The crystal is stretched along [1 0 0], which is z, with its atoms and the other five stresses relaxed. The x axis is along [0 1 0]. The ideal strength is the first peak of the true stress against the engineering strain, along a path that keeps the cell's periodicity and the symmetry that the load leaves. It is an upper bound for a crystal with no defects, and real ones usually fail far below it.", "method": "r²SCAN+rVV10, rev-vdW-DF2 and optB88-vdW each relaxed the crystal and followed its own path, in VASP 6.6.1 (a patched build), in a cell of 4 atoms with 1,296 k-points and Gaussian smearing of 0.1 eV. All values are from plane waves to 600 eV and the PAW dataset P_h. Stresses were corrected for the basis's Pulay stress. An optimiser of ours relaxed whatever the load's symmetry leaves free, until what was left should change the stress by about 1% or 0.02 GPa, though a point, even the peak, can be some 6% high where the crystal is about to give way. The highest point was then nudged, within that symmetry, and relaxed again more tightly. A fall of under 2% or 0.03 GPa isn't counted as a peak. The peak is the highest calculated point, so its strain can be off by half a step, and its stress can be about 2% low. HSE06 is a single point at r²SCAN+rVV10's peak, on 96 k-points. Its stress is the slope of its energy along that path, with r²SCAN+rVV10's change to the finer mesh added, so it only estimates its own peak. It has no dispersion. The runs had no spin, and at the highest stress a start from parallel moments found no lower state. r²SCAN+rVV10's path was tested near its highest stress, and further back if it was unstable there. The test took the phonons by finite displacements (Phonopy), at the 8 wavevectors of a supercell of 32 atoms with 32 k-points, and long waves in every direction from the elastic constants under that stress. It misses instabilities at other wavevectors, and any that has healed by that strain. Wavevectors are in the conventional cell's reciprocal vectors. A long wave's stiffness isn't given where a phonon at Γ is imaginary. Gaps are those on the k-mesh. There is no spin–orbit coupling, zero-point motion or temperature.", "known_errors": "On the cases calculated so far, the main method missed its check against published measurements, most of them taken from abstracts or at second hand: the limit in tension should be at least the strength of the best whiskers, nanowires and sheets, and was 2.4 times that at the median of 31 axes. But it was over 10% below in 5, mostly fcc metals along [1 1 0], whose measurements are themselves doubtful. Over all, the order was right in 84% of the pairs whose measurements differ by over 30%. In a sample of cases, a finer k-mesh with less smearing moved most peaks by under 1%, but several metals' by up to 7%. Where a curve pauses, the mesh can also decide whether that pause counts as the first peak, and so change the value severalfold. Single points in a second code, our DFT code, on the same structures gave most peak stresses within 2%, and all over 1 GPa within 6%. Where PBEsol's peak was estimated in the same way as HSE06's, as a test, it missed that functional's own by 1% at the median, but by over 10% in a few cases. ", "peak_stress_GPa": {"r2SCAN+rVV10": 20.0, "rev-vdW-DF2": 17.5, "optB88-vdW": 17.0, "HSE06": 23.7}, "agreement": "The methods span 6.7 GPa, or 34% of their mean size.", "strain_at_the_peak_percent": {"r2SCAN+rVV10": 25.0, "rev-vdW-DF2": 23.6, "optB88-vdW": 25.0}, "how_the_path_ends": {"r2SCAN+rVV10, rev-vdW-DF2 and optB88-vdW": "The stress passes through a smooth peak."}, "earlier_instability": "In r²SCAN+rVV10 the path becomes unstable at about 21.5% strain and 19.1 GPa, which is 96% of its highest stress, by a soft phonon at Γ. Beyond that the crystal would leave this path. It may fail there, or turn into a less symmetric form that carries more, which wasn't followed.", "peak_stress_over_modulus_under_this_load_r2SCAN+rVV10": 0.111, "unstrained_crystal": {"space_group": "Cmce (64)", "conventional_cell_to_which_the_indices_refer": {"r2SCAN+rVV10": {"a_ang": 3.3, "b_ang": 10.681, "c_ang": 4.464}, "rev-vdW-DF2": {"a_ang": 3.33, "b_ang": 10.51, "c_ang": 4.356}, "optB88-vdW": {"a_ang": 3.338, "b_ang": 10.724, "c_ang": 4.471}}, "modulus_under_this_load_from_the_elastic_constants_r2SCAN+rVV10_GPa": 181, "the_same_from_a_parabola_through_the_path's_first_three_points_r2SCAN+rVV10_GPa": 182, "structure_r2SCAN+rVV10": {"cell_ang": [[-5.34, 0.0, 1.65], [5.34, 0.0, 1.65], [0.0, 4.464, 0.0]], "atoms_ang": ["P -4.282 0.380 1.650", "P -1.058 2.612 1.650", "P 1.058 1.852 1.650", "P 4.282 4.084 1.650"]}}, "path_r2SCAN+rVV10": {"columns": ["strain_percent", "stress_GPa", "energy_meV_per_atom", "volume_change_percent", "strain_along_x_percent", "strain_along_y_percent", "the_P–P_bond_that_stretches_most_ang", "space_between_layers_ang", "gap_eV"], "rows": ["0.0 | 0.0 | 0.0 | 0.0 | 0.0 | 0.0 | 2.211 | 3.223 | 0.01", "1.0 | 1.74 | 1.1 | 0.1 | -0.1 | -0.7 | 2.22 | 3.214 | 0.01", "2.5 | 4.04 | 6.4 | 0.1 | -0.5 | -1.9 | 2.234 | 3.195 | 0.04", "5.0 | 7.13 | 23.1 | -0.3 | -1.1 | -4.0 | 2.258 | 3.156 | 0.12", "7.5 | 9.32 | 46.9 | -1.3 | -1.9 | -6.4 | 2.282 | 3.105 | 0.3", "10.0 | 11.1 | 75.2 | -2.4 | -2.8 | -8.7 | 2.306 | 3.05 | 0.27", "12.5 | 12.9 | 107.2 | -3.2 | -3.7 | -10.6 | 2.329 | 3.001 | 0.0", "15.0 | 14.8 | 143.1 | -3.5 | -4.3 | -12.3 | 2.351 | 2.967 | 0.0", "17.5 | 16.7 | 183.2 | -3.1 | -4.6 | -13.5 | 2.374 | 2.952 | 0.0", "20.0 | 18.4 | 227.4 | -2.6 | -5.0 | -14.5 | 2.398 | 2.934 | 0.0", "22.5 | 19.6 | 274.5 | -2.1 | -5.4 | -15.5 | 2.421 | 2.918 | 0.0", "25.0 | 20.0 | 322.3 | -2.5 | -6.5 | -16.6 | 2.432 | 2.871 | 0.0", "27.5 | 19.9 | 369.5 | -2.7 | -7.2 | -17.7 | 2.448 | 2.841 | 0.0", "30.0 | 19.4 | 415.0 | -3.2 | -8.1 | -19.0 | 2.462 | 2.806 | 0.0"]}, "tests_of_stability_r2SCAN+rVV10": {"columns": ["strain_percent", "lowest_phonon", "stiffness_of_the_softest_long_wave_GPa"], "rows": ["15.0 | 1.59 THz at q = (0, 1, 0) | 20.0", "20.0 | 1.70 THz at q = (0, 1, 0) | 19.8", "22.5 | 3.59i THz at Γ | –"]}, "path_rev-vdW-DF2_strain_percent_and_stress_GPa": "0.0 0.0; 1.0 1.37; 2.5 3.12; 5.0 5.34; 7.5 7.05; 10.0 8.88; 12.5 10.9; 15.0 13.0; 17.5 15.1; 20.0 16.6; 22.5 17.4; 23.6 17.5; 25.0 17.3; 27.5 17.2; 30.0 16.8", "path_optB88-vdW_strain_percent_and_stress_GPa": "0.0 -0.01; 1.0 1.41; 2.5 3.28; 5.0 5.72; 7.5 7.51; 10.0 9.17; 12.5 10.8; 15.0 12.4; 17.5 14.1; 20.0 15.7; 22.5 16.7; 25.0 17.0; 27.5 16.7; 30.0 16.1", "at_the_highest_stress_r2SCAN+rVV10": {"space_group": "Cmce (64)", "stresses_xx_yy_zz_yz_xz_xy_GPa_tension_positive": [0.0, -0.01, 20.0, 0.0, 0.0, 0.0], "bonds_in_the_cell_with_their_lengths_unstrained_and_here_ang": ["4 P–P: 2.21 to 2.43", "2 P–P: 2.25 to 2.20"], "structure": {"cell_ang": [[-4.994, 0.0, 2.063], [4.994, 0.0, 2.063], [0.0, 3.722, 0.0]], "atoms_ang": ["P -3.932 0.286 2.063", "P -1.062 2.147 2.063", "P 1.062 1.575 2.063", "P 3.932 3.436 2.063"]}}, "gaps_there_on_HSE06's_mesh_eV": {"HSE06": 0.0, "r2SCAN+rVV10": 0.0}, "run_times": ["r²SCAN+rVV10 relaxation of the crystal, in VASP (4 atoms): 580 s on 16 vCPUs (AMD EPYC).", "r²SCAN+rVV10 relaxations along the path, in VASP, 2 runs (4 atoms): 475 to 1,222 s each on 16 vCPUs (Intel Xeon).", "r²SCAN+rVV10 single point at the peak, and a trial of moments, in VASP (4 atoms): 192 s on 16 vCPUs (AMD EPYC).", "HSE06 single point at the peak, in VASP (4 atoms): 124 s on 32 vCPUs (AMD EPYC).", "r²SCAN+rVV10 single point at the peak, in VASP (4 atoms): 16 s on 16 vCPUs (AMD EPYC).", "r²SCAN+rVV10 phonons and stiffness of the unstrained crystal, in VASP (32 atoms): 1,477 s on 32 vCPUs (AMD EPYC).", "r²SCAN+rVV10 phonons and stiffness of the strained crystal, in VASP, 3 runs (32 atoms): 766 to 809 s each on 32 vCPUs (AMD EPYC, Intel Xeon).", "rev-vdW-DF2 relaxation of the crystal, in VASP (4 atoms): 295 s on 16 vCPUs (AMD EPYC).", "rev-vdW-DF2 relaxations along the path, in VASP (4 atoms): 1,076 s on 16 vCPUs (Intel Xeon).", "optB88-vdW relaxation of the crystal, in VASP (4 atoms): 227 s on 16 vCPUs (AMD EPYC).", "optB88-vdW relaxations along the path, in VASP (4 atoms): 947 s on 16 vCPUs (Intel Xeon)."]}